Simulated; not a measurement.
{"material": "P4/nmm HfSiS(001) on Pnma ThS₂(001)", "family": "metals on semiconductors and insulators", "design": {"substrate": "ThS2", "film": "HfSiS", "fit": 1}, "method": "One abrupt interface between two stoichiometric slabs in vacuum, at 0 K, with the film strained to the substrate. Indices are on the axes of each space group's standard setting. Each crystal was relaxed beforehand in r²SCAN+rVV10 in VASP. The learned potential PET-MAD ranked its faces and endings, and with D3 chose the arrangement, and but for magnetic metals and some other magnets set the film's thinning and inner displacements and each slab's far face, which DFT holds as they are. r²SCAN+rVV10 in our DFT code (PAW, 480 eV, dipole correction) relaxed up to 6 Å on each side of the interface, and the same atoms of each slab alone, for up to three pairs of endings. The values are those of the pair with the highest work of separation less the cost of its two cuts, which is the potential's less what the bare slabs gain in DFT. Band edges are those of the unstrained bulk crystals in HSE06, plus any spin–orbit shift from r²SCAN in VASP, lined up by the atoms' potentials in each slab's middle, and followed to the interface along any field there.", "check_against_measurements": {"summary": "The barriers were compared with published measurements on 249 pairs, whatever face was measured and with a pair's two barriers related by its measured gap, and were 0.45 eV off for electrons and 0.53 for holes (root mean square), with the largest misses on wide gaps. Their differences between two substrates under one metal beat predicting none, though for electrons only narrowly without the gaps of over 5 eV, but those between two metals on one substrate didn't: they were 0.44 eV off against 0.38, though 70% of those measured at 0.2 eV or more had the right sign. The works were compared with those of 62 pairs, mostly from liquid drops on ceramics or glass and then raised by 28% (the median by which the solid metals' calculated surface energies exceed their liquids' measured surface tensions), and were 0.76 J/m² too high on average, most of all on nitrides, SiC and diamond, and their differences were worse than predicting none (1.04 against 0.54 J/m²). The dipole is unchecked. Where two metals' barriers were calculated to differ by 0.65 eV or more, the measured difference was typically a third of that, so a ranking of metals is the calculation's, and may not hold in real contacts. The 25 electron barriers that were calculated at 0.6 eV or less, with 1.5 eV or more for holes, were 0.5 eV too low on average. About a fifth of the library was added after this comparison: most of its magnets, ordered alloys and semimetals, every crystal of over 24 atoms, and those with Pr, Nd or a noble gas. Eleven electron barriers with those metals, seven of them Cr's, were then 0.77 eV off, or 0.43 without Cr on BN, which was 2.2 eV too low. Three more were stopped unfinished.", "properties": {"electron barrier": {"bar": "missed, with an error in a change of substrate of 0.63 eV, against a bar of 0.40 and 1.31 for predicting no change", "least_change_taken_as_resolved": "0.65 eV"}, "hole barrier": {"bar": "missed, with an error in a change of substrate of 0.80 eV, against a bar of 0.40 and 1.71 for predicting no change", "least_change_taken_as_resolved": "0.8 eV"}}, "failed": {"a barrier's change between two metals on one substrate": "an error of 0.44 eV, against a bar of 0.40 and 0.38 for predicting no change", "work of separation": "an error in a change of 1.04 J/m², against a bar of 0.45 and 0.54 for predicting no change"}}, "known_limit": "Against measurements of liquid metals on crystals with a gap, this method's works of separation did worse than predicting no change. They are those of ideal, clean faces, and can be many times the measured ones, above all on diamond, SiC and nitrides.", "warnings": ["Nothing tests how far the two crystals would react in time, or whether this interface could be grown. Other faces, endings or oxygen contents can give very different values."], "caution": "Some of these results are doubtful; see the notes after them.", "substrate": {"formula": "ThS2", "space_group": "Pnma", "lattice_lengths_A": [7.269, 4.285, 8.624], "face": "(001)", "cells_in_the_ending": 1, "outer_planes_before_relaxing": "S, Th at 0.4 Å, S at 0.8 Å, S at 2.0 Å", "on_the_relaxed_bare_face": "each element's outermost atom lies at a depth of 0.0 Å for S and 0.8 Å for Th", "hse06_gap_eV": 1.65, "r2scan_rvv10_gap_without_spin_orbit_coupling_eV": 1.3, "spin_orbit_coupling_included": true, "bare_ionisation_energy_eV": 5.46, "bare_electron_affinity_eV": 3.82}, "film": {"formula": "HfSiS", "space_group": "P4/nmm", "lattice_lengths_A": [3.515, 3.515, 7.999], "face": "(001)", "cells_in_the_ending": 1, "outer_planes_before_relaxing": "S, Hf at 0.9 Å", "on_the_relaxed_bare_face": "each element's outermost atom lies at a depth of 0.0 Å for S, 1.0 Å for Hf and 3.1 Å for Si", "note": "The lattice lengths are the unstrained crystal's, and the bare levels the strained film's.", "bare_work_function_eV": 4.74}, "fit": "10 cells of HfSiS(001) on 4 of ThS₂(001), with [100] along [100], in 124.6 Å² and 264 atoms; the film is strained by +3.4% and −2.5% in the plane and −0.1% along its normal", "values": {"electron_barrier_eV": 0.9, "hole_barrier_eV": 0.75, "work_of_separation_J_per_m2": 0.6, "shortest_distance_across_A": 2.91, "interface_dipole_eV": 0.02}, "standard_errors": {}, "definitions": {"electron_barrier_eV": "The substrate's conduction edge less the Fermi level.", "hole_barrier_eV": "The Fermi level less the substrate's valence edge.", "work_of_separation_J_per_m2": "The energy to part the interface into two relaxed slabs, with the film still strained.", "shortest_distance_across_A": "The shortest distance between an atom of the substrate and one of the film.", "interface_dipole_eV": "How far joining raises the film's levels against the substrate's, from where a common vacuum level puts them."}, "search": ["the learned potential PET-MAD, with D3's dispersion, relaxed 32 placings, and has a work of separation of 0.72 J/m² for this one", "ThS₂ ends, before relaxing and in one cell of its face, in S, Th at 0.4 Å, S at 0.8 Å, S at 2.0 Å", "HfSiS ends, before relaxing and in one cell of its face, in S, Hf at 0.9 Å"], "other_endings": [], "bonding": "shortest distance across 2.91 Å (Hf–S, the film's atom first); contacts within 1.17 times their covalent radii and 0.7 Å of both atoms' shortest: Hf–S 1.6 per nm² at 2.91–3.16 Å, S–Th 4.8 per nm² at 2.97–3.64 Å", "structure": {"cell_A": [[0.0, 7.269, 0.0], [-17.141, 0.0, 0.0], [0.0, 0.0, 56.0]], "symbols": "S Th S S Th S S Th S S Th S S Th S S Th S S Th S S Th S S Th S S Th S S Th S S Th S S Th S S Th S S Th S S Th S S Th S S Th S S Th S S Th S S Th S S Th S S Th S S Th S S Th S S Th S S Th S S Th S S Th S S Th S S Th S S Th S S Th S S Th S S Th S S Th S S Th S S Th S S Th S S Th S S Th S S Th S S Th S S Th S S Th S S Th S S Th S S Th S S Hf Si Si Hf S S Hf Si Si Hf S S Hf Si Si Hf S S Hf Si Si Hf S S Hf Si Si Hf S S Hf Si Si Hf S S Hf Si Si Hf S S Hf Si Si Hf S S Hf Si Si Hf S S Hf Si Si Hf S S Hf Si Si Hf S S Hf Si Si Hf S S Hf Si Si Hf S S Hf Si Si Hf S S Hf Si Si Hf S S Hf Si Si Hf S S Hf Si Si Hf S S Hf Si Si Hf S S Hf Si Si Hf S S Hf Si Si Hf S", "substrate_atoms": 144, "positions_from_the_learned_potential_A": [[-11.79, 3.37, 7.57], [-9.65, 1.85, 8.42], [-9.65, 6.24, 8.29], [-11.79, 0.92, 9.88], [-11.79, 5.43, 9.97], [-9.64, 3.48, 10.62], [-9.64, 7.06, 12.06], [-11.78, 1.78, 12.51], [-11.78, 4.65, 12.84], [-9.64, 2.62, 14.04], [-9.64, 5.45, 14.46], [-11.78, 0.21, 14.87], [-11.78, 3.84, 16.32], [-9.64, 1.81, 16.73], [-9.64, 6.25, 17.15], [-11.78, 1.02, 18.36], [-11.78, 5.46, 18.77], [-9.64, 3.43, 19.18], [-9.64, 7.06, 20.64], [-11.78, 1.82, 21.04], [-11.78, 4.65, 21.46], [-9.64, 2.62, 22.67], [-9.64, 5.45, 23.09], [-11.78, 0.21, 23.49], [-11.78, 3.84, 24.95], [-9.64, 1.81, 25.36], [-9.64, 6.25, 25.77], [-11.78, 1.02, 26.98], [-11.78, 5.44, 27.37], [-9.62, 3.42, 27.77], [-9.7, 7.04, 29.2], [-11.78, 1.75, 29.78], [-11.73, 4.52, 30.0], [-9.63, 2.58, 31.49], [-9.64, 5.41, 31.53], [-11.92, 7.1, 32.09], [-7.5, 3.37, 7.57], [-5.36, 1.85, 8.42], [-5.36, 6.24, 8.29], [-7.5, 0.92, 9.88], [-7.51, 5.43, 9.97], [-5.36, 3.48, 10.62], [-5.36, 7.06, 12.06], [-7.5, 1.78, 12.51], [-7.5, 4.65, 12.84], [-5.36, 2.62, 14.04], [-5.36, 5.45, 14.46], [-7.5, 0.21, 14.87], [-7.5, 3.84, 16.32], [-5.36, 1.81, 16.73], [-5.36, 6.25, 17.15], [-7.5, 1.02, 18.36], [-7.5, 5.46, 18.77], [-5.36, 3.43, 19.18], [-5.36, 7.06, 20.64], [-7.5, 1.82, 21.04], [-7.5, 4.65, 21.46], [-5.36, 2.62, 22.67], [-5.36, 5.45, 23.09], [-7.5, 0.21, 23.49], [-7.5, 3.84, 24.95], [-5.36, 1.81, 25.36], [-5.36, 6.25, 25.77], [-7.5, 1.02, 26.98], [-7.5, 5.43, 27.38], [-5.37, 3.42, 27.77], [-5.32, 7.04, 29.21], [-7.5, 1.8, 29.74], [-7.49, 4.56, 30.02], [-5.38, 2.59, 31.5], [-5.37, 5.43, 31.57], [-7.53, 7.2, 31.86], [-3.22, 3.37, 7.57], [-1.08, 1.85, 8.42], [-1.07, 6.24, 8.29], [-3.22, 0.92, 9.88], [-3.22, 5.43, 9.97], [-1.07, 3.48, 10.62], [-1.07, 7.06, 12.06], [-3.21, 1.78, 12.51], [-3.21, 4.65, 12.84], [-1.07, 2.62, 14.04], [-1.07, 5.45, 14.46], [-3.21, 0.21, 14.87], [-3.21, 3.84, 16.32], [-1.07, 1.81, 16.73], [-1.07, 6.25, 17.15], [-3.21, 1.02, 18.36], [-3.21, 5.46, 18.77], [-1.07, 3.43, 19.18], [-1.07, 7.06, 20.64], [-3.21, 1.82, 21.04], [-3.21, 4.65, 21.46], [-1.07, 2.62, 22.67], [-1.07, 5.45, 23.09], [-3.21, 0.21, 23.49], [-3.21, 3.84, 24.95], [-1.07, 1.81, 25.36], [-1.07, 6.25, 25.77], [-3.21, 1.02, 26.98], [-3.22, 5.43, 27.38], [-1.1, 3.42, 27.78], [-1.04, 7.03, 29.15], [-3.23, 1.76, 29.78], [-3.28, 4.53, 30.01], [-1.08, 2.55, 31.41], [-1.07, 5.36, 31.41], [-3.08, 7.13, 32.03], [-16.07, 3.37, 7.57], [-13.93, 1.85, 8.42], [-13.93, 6.24, 8.29], [-16.07, 0.92, 9.88], [-16.08, 5.43, 9.97], [-13.93, 3.48, 10.62], [-13.93, 7.06, 12.06], [-16.07, 1.78, 12.51], [-16.07, 4.65, 12.84], [-13.93, 2.62, 14.04], [-13.93, 5.45, 14.46], [-16.07, 0.21, 14.87], [-16.07, 3.84, 16.32], [-13.93, 1.81, 16.73], [-13.93, 6.25, 17.15], [-16.07, 1.02, 18.36], [-16.07, 5.46, 18.77], [-13.93, 3.43, 19.18], [-13.93, 7.06, 20.64], [-16.07, 1.82, 21.04], [-16.07, 4.65, 21.46], [-13.93, 2.62, 22.67], [-13.93, 5.45, 23.09], [-16.07, 0.21, 23.49], [-16.07, 3.84, 24.95], [-13.93, 1.81, 25.36], [-13.93, 6.25, 25.77], [-16.07, 1.02, 26.98], [-16.07, 5.43, 27.35], [-13.91, 3.43, 27.78], [-13.95, 7.03, 29.15], [-16.08, 1.73, 29.78], [-16.08, 4.49, 29.95], [-13.93, 2.54, 31.41], [-13.93, 5.35, 31.4], [-16.05, 7.04, 32.16], [-12.55, 6.93, 48.43], [-10.84, 5.11, 47.46], [-12.56, 5.11, 45.34], [-10.84, 6.93, 45.36], [-12.56, 6.93, 43.23], [-10.84, 5.11, 42.34], [-12.56, 6.93, 40.41], [-10.84, 5.11, 39.53], [-12.55, 5.12, 37.37], [-10.84, 6.92, 37.4], [-12.52, 6.97, 35.22], [-10.75, 5.06, 34.31], [-9.12, 6.93, 48.43], [-7.41, 5.11, 47.46], [-9.13, 5.11, 45.34], [-7.41, 6.93, 45.36], [-9.13, 6.93, 43.23], [-7.41, 5.11, 42.34], [-9.13, 6.93, 40.41], [-7.41, 5.11, 39.53], [-9.12, 5.11, 37.39], [-7.42, 6.92, 37.43], [-9.1, 6.96, 35.31], [-7.4, 5.06, 34.24], [-5.7, 6.93, 48.43], [-3.98, 5.11, 47.46], [-5.7, 5.11, 45.34], [-3.99, 6.93, 45.36], [-5.7, 6.93, 43.23], [-3.99, 5.11, 42.34], [-5.7, 6.93, 40.41], [-3.99, 5.11, 39.53], [-5.71, 5.11, 37.39], [-3.99, 6.92, 37.41], [-5.72, 6.96, 35.32], [-4.07, 5.06, 34.29], [-2.27, 6.93, 48.43], [-0.55, 5.11, 47.46], [-2.27, 5.11, 45.34], [-0.56, 6.93, 45.36], [-2.27, 6.93, 43.23], [-0.56, 5.11, 42.34], [-2.27, 6.93, 40.41], [-0.56, 5.11, 39.53], [-2.28, 5.11, 37.37], [-0.56, 6.92, 37.38], [-2.31, 6.97, 35.24], [-0.62, 5.05, 34.31], [-15.98, 6.93, 48.43], [-14.27, 5.11, 47.46], [-15.99, 5.11, 45.34], [-14.27, 6.93, 45.36], [-15.98, 6.93, 43.23], [-14.27, 5.11, 42.34], [-15.98, 6.93, 40.41], [-14.27, 5.11, 39.53], [-15.99, 5.12, 37.36], [-14.27, 6.92, 37.37], [-15.99, 6.97, 35.18], [-14.23, 5.05, 34.31], [-12.55, 3.29, 48.43], [-10.84, 1.48, 47.46], [-12.56, 1.47, 45.34], [-10.84, 3.29, 45.36], [-12.56, 3.29, 43.23], [-10.84, 1.47, 42.34], [-12.56, 3.29, 40.41], [-10.84, 1.47, 39.53], [-12.55, 1.47, 37.4], [-10.83, 3.3, 37.43], [-12.53, 3.25, 35.32], [-10.79, 1.52, 34.41], [-9.12, 3.29, 48.43], [-7.41, 1.48, 47.46], [-9.13, 1.47, 45.34], [-7.41, 3.29, 45.36], [-9.13, 3.29, 43.23], [-7.41, 1.47, 42.34], [-9.13, 3.29, 40.41], [-7.41, 1.47, 39.53], [-9.13, 1.48, 37.42], [-7.41, 3.3, 37.44], [-9.1, 3.26, 35.33], [-7.41, 1.51, 34.43], [-5.7, 3.29, 48.43], [-3.98, 1.48, 47.46], [-5.7, 1.47, 45.34], [-3.99, 3.29, 45.36], [-5.7, 3.29, 43.23], [-3.99, 1.47, 42.34], [-5.7, 3.29, 40.41], [-3.99, 1.47, 39.53], [-5.7, 1.48, 37.42], [-4.0, 3.3, 37.44], [-5.72, 3.27, 35.33], [-4.03, 1.52, 34.41], [-2.27, 3.29, 48.43], [-0.55, 1.48, 47.46], [-2.27, 1.47, 45.34], [-0.56, 3.29, 45.36], [-2.27, 3.29, 43.23], [-0.56, 1.47, 42.34], [-2.27, 3.29, 40.41], [-0.56, 1.47, 39.53], [-2.28, 1.47, 37.4], [-0.57, 3.3, 37.42], [-2.3, 3.25, 35.32], [-0.59, 1.51, 34.38], [-15.98, 3.29, 48.43], [-14.27, 1.48, 47.46], [-15.99, 1.47, 45.34], [-14.27, 3.29, 45.36], [-15.98, 3.29, 43.23], [-14.27, 1.47, 42.34], [-15.98, 3.29, 40.41], [-14.27, 1.47, 39.53], [-15.99, 1.47, 37.39], [-14.27, 3.29, 37.42], [-15.99, 3.25, 35.3], [-14.25, 1.51, 34.37]], "relaxed_positions_A": [[-11.79, 3.37, 7.57], [-9.65, 1.85, 8.42], [-9.65, 6.24, 8.29], [-11.79, 0.92, 9.88], [-11.79, 5.43, 9.97], [-9.64, 3.48, 10.62], [-9.64, 7.06, 12.06], [-11.78, 1.78, 12.51], [-11.78, 4.65, 12.84], [-9.64, 2.62, 14.04], [-9.64, 5.45, 14.46], [-11.78, 0.21, 14.87], [-11.78, 3.84, 16.32], [-9.64, 1.81, 16.73], [-9.64, 6.25, 17.15], [-11.78, 1.02, 18.36], [-11.78, 5.46, 18.77], [-9.64, 3.43, 19.18], [-9.64, 7.06, 20.64], [-11.78, 1.82, 21.04], [-11.78, 4.65, 21.46], [-9.64, 2.62, 22.67], [-9.64, 5.45, 23.09], [-11.78, 0.21, 23.49], [-11.78, 3.84, 24.95], [-9.64, 1.81, 25.36], [-9.64, 6.25, 25.77], [-11.78, 1.02, 26.98], [-11.78, 5.44, 27.34], [-9.63, 3.42, 27.77], [-9.71, 7.07, 29.22], [-11.8, 1.78, 29.78], [-11.76, 4.55, 29.98], [-9.64, 2.61, 31.48], [-9.65, 5.43, 31.51], [-11.92, 7.1, 32.17], [-7.5, 3.37, 7.57], [-5.36, 1.85, 8.42], [-5.36, 6.24, 8.29], [-7.5, 0.92, 9.88], [-7.51, 5.43, 9.97], [-5.36, 3.48, 10.62], [-5.36, 7.06, 12.06], [-7.5, 1.78, 12.51], [-7.5, 4.65, 12.84], [-5.36, 2.62, 14.04], [-5.36, 5.45, 14.46], [-7.5, 0.21, 14.87], [-7.5, 3.84, 16.32], [-5.36, 1.81, 16.73], [-5.36, 6.25, 17.15], [-7.5, 1.02, 18.36], [-7.5, 5.46, 18.77], [-5.36, 3.43, 19.18], [-5.36, 7.06, 20.64], [-7.5, 1.82, 21.04], [-7.5, 4.65, 21.46], [-5.36, 2.62, 22.67], [-5.36, 5.45, 23.09], [-7.5, 0.21, 23.49], [-7.5, 3.84, 24.95], [-5.36, 1.81, 25.36], [-5.36, 6.25, 25.77], [-7.5, 1.02, 26.98], [-7.5, 5.42, 27.35], [-5.36, 3.42, 27.77], [-5.31, 7.07, 29.24], [-7.5, 1.8, 29.76], [-7.49, 4.56, 30.0], [-5.36, 2.61, 31.5], [-5.36, 5.43, 31.54], [-7.53, 7.18, 31.9], [-3.22, 3.37, 7.57], [-1.08, 1.85, 8.42], [-1.07, 6.24, 8.29], [-3.22, 0.92, 9.88], [-3.22, 5.43, 9.97], [-1.07, 3.48, 10.62], [-1.07, 7.06, 12.06], [-3.21, 1.78, 12.51], [-3.21, 4.65, 12.84], [-1.07, 2.62, 14.04], [-1.07, 5.45, 14.46], [-3.21, 0.21, 14.87], [-3.21, 3.84, 16.32], [-1.07, 1.81, 16.73], [-1.07, 6.25, 17.15], [-3.21, 1.02, 18.36], [-3.21, 5.46, 18.77], [-1.07, 3.43, 19.18], [-1.07, 7.06, 20.64], [-3.21, 1.82, 21.04], [-3.21, 4.65, 21.46], [-1.07, 2.62, 22.67], [-1.07, 5.45, 23.09], [-3.21, 0.21, 23.49], [-3.21, 3.84, 24.95], [-1.07, 1.81, 25.36], [-1.07, 6.25, 25.77], [-3.21, 1.02, 26.98], [-3.22, 5.43, 27.35], [-1.07, 3.42, 27.78], [-1.03, 7.08, 29.2], [-3.21, 1.78, 29.79], [-3.26, 4.55, 29.99], [-1.06, 2.59, 31.42], [-1.06, 5.4, 31.44], [-3.08, 7.12, 32.1], [-16.07, 3.37, 7.57], [-13.93, 1.85, 8.42], [-13.93, 6.24, 8.29], [-16.07, 0.92, 9.88], [-16.08, 5.43, 9.97], [-13.93, 3.48, 10.62], [-13.93, 7.06, 12.06], [-16.07, 1.78, 12.51], [-16.07, 4.65, 12.84], [-13.93, 2.62, 14.04], [-13.93, 5.45, 14.46], [-16.07, 0.21, 14.87], [-16.07, 3.84, 16.32], [-13.93, 1.81, 16.73], [-13.93, 6.25, 17.15], [-16.07, 1.02, 18.36], [-16.07, 5.46, 18.77], [-13.93, 3.43, 19.18], [-13.93, 7.06, 20.64], [-16.07, 1.82, 21.04], [-16.07, 4.65, 21.46], [-13.93, 2.62, 22.67], [-13.93, 5.45, 23.09], [-16.07, 0.21, 23.49], [-16.07, 3.84, 24.95], [-13.93, 1.81, 25.36], [-13.93, 6.25, 25.77], [-16.07, 1.02, 26.98], [-16.07, 5.44, 27.32], [-13.93, 3.42, 27.78], [-13.96, 7.08, 29.2], [-16.07, 1.81, 29.73], [-16.08, 4.56, 29.95], [-13.95, 2.59, 31.41], [-13.94, 5.39, 31.43], [-16.05, 7.02, 32.3], [-12.55, 6.92, 48.55], [-10.83, 5.1, 47.58], [-12.55, 5.1, 45.46], [-10.84, 6.92, 45.48], [-12.55, 6.92, 43.35], [-10.84, 5.1, 42.46], [-12.55, 6.92, 40.53], [-10.84, 5.1, 39.65], [-12.55, 5.11, 37.46], [-10.84, 6.91, 37.49], [-12.51, 6.96, 35.27], [-10.73, 5.04, 34.37], [-9.12, 6.92, 48.55], [-7.41, 5.1, 47.58], [-9.12, 5.1, 45.46], [-7.41, 6.92, 45.48], [-9.12, 6.92, 43.35], [-7.41, 5.1, 42.46], [-9.12, 6.92, 40.53], [-7.41, 5.1, 39.65], [-9.12, 5.1, 37.49], [-7.41, 6.91, 37.53], [-9.09, 6.95, 35.39], [-7.39, 5.05, 34.34], [-5.69, 6.92, 48.55], [-3.98, 5.1, 47.58], [-5.7, 5.1, 45.46], [-3.98, 6.92, 45.48], [-5.69, 6.92, 43.35], [-3.98, 5.1, 42.46], [-5.7, 6.92, 40.53], [-3.98, 5.1, 39.65], [-5.7, 5.1, 37.5], [-3.98, 6.91, 37.5], [-5.72, 6.95, 35.41], [-4.08, 5.05, 34.37], [-2.26, 6.92, 48.55], [-0.55, 5.1, 47.58], [-2.27, 5.1, 45.46], [-0.55, 6.92, 45.48], [-2.27, 6.92, 43.35], [-0.55, 5.1, 42.46], [-2.27, 6.92, 40.53], [-0.55, 5.1, 39.65], [-2.27, 5.1, 37.47], [-0.55, 6.91, 37.46], [-2.31, 6.96, 35.3], [-0.63, 5.03, 34.37], [-15.98, 6.92, 48.55], [-14.26, 5.1, 47.58], [-15.98, 5.1, 45.46], [-14.27, 6.92, 45.48], [-15.98, 6.92, 43.35], [-14.27, 5.1, 42.46], [-15.98, 6.92, 40.53], [-14.27, 5.1, 39.65], [-15.98, 5.11, 37.45], [-14.26, 6.9, 37.45], [-15.99, 6.95, 35.21], [-14.22, 5.02, 34.37], [-12.55, 3.28, 48.55], [-10.83, 1.47, 47.58], [-12.55, 1.46, 45.46], [-10.84, 3.28, 45.48], [-12.55, 3.28, 43.35], [-10.84, 1.46, 42.46], [-12.55, 3.28, 40.53], [-10.84, 1.46, 39.65], [-12.55, 1.45, 37.48], [-10.83, 3.29, 37.53], [-12.51, 3.24, 35.39], [-10.76, 1.51, 34.49], [-9.12, 3.28, 48.55], [-7.41, 1.47, 47.58], [-9.12, 1.46, 45.46], [-7.41, 3.28, 45.48], [-9.12, 3.28, 43.35], [-7.41, 1.46, 42.46], [-9.12, 3.28, 40.53], [-7.41, 1.46, 39.65], [-9.12, 1.46, 37.51], [-7.41, 3.29, 37.55], [-9.09, 3.26, 35.41], [-7.4, 1.52, 34.51], [-5.69, 3.28, 48.55], [-3.98, 1.47, 47.58], [-5.7, 1.46, 45.46], [-3.98, 3.28, 45.48], [-5.69, 3.28, 43.35], [-3.98, 1.46, 42.46], [-5.7, 3.28, 40.53], [-3.98, 1.46, 39.65], [-5.7, 1.46, 37.52], [-3.99, 3.29, 37.54], [-5.72, 3.26, 35.42], [-4.05, 1.51, 34.5], [-2.26, 3.28, 48.55], [-0.55, 1.47, 47.58], [-2.27, 1.46, 45.46], [-0.55, 3.28, 45.48], [-2.27, 3.28, 43.35], [-0.55, 1.46, 42.46], [-2.27, 3.28, 40.53], [-0.55, 1.46, 39.65], [-2.27, 1.45, 37.49], [-0.56, 3.28, 37.51], [-2.31, 3.24, 35.39], [-0.6, 1.5, 34.46], [-15.98, 3.28, 48.55], [-14.26, 1.47, 47.58], [-15.98, 1.46, 45.46], [-14.27, 3.28, 45.48], [-15.98, 3.28, 43.35], [-14.27, 1.46, 42.46], [-15.98, 3.28, 40.53], [-14.27, 1.46, 39.65], [-15.98, 1.45, 37.47], [-14.26, 3.28, 37.51], [-15.99, 3.23, 35.38], [-14.23, 1.5, 34.46]], "largest_force_eV_per_A": 0.029}, "notes_on_the_results": {"warnings": ["HfSiS has few states at its Fermi level, which its faces, strain or doping can therefore move, and it's calculated without spin–orbit coupling."]}, "run_times": ["structure search with the learned potential PET-MAD and D3 (264 atoms): 285 s on 16 vCPUs (Intel Xeon).", "r²SCAN+rVV10 potentials and edges of a bulk crystal in our DFT code (12 atoms): 7 s on 16 vCPUs (AMD EPYC).", "HSE06 band edges of a bulk crystal in our DFT code (12 atoms): 9 s on 16 vCPUs (AMD EPYC).", "r²SCAN+rVV10 relaxation of a slab in our DFT code, 3 runs (120 to 264 atoms): 104 to 1,198 s each on 16 vCPUs (Intel Xeon).", "r²SCAN+rVV10 single point of a slab in our DFT code (264 atoms): 466 s on 60 vCPUs (Intel Xeon).", "r²SCAN+rVV10 single point of a slab in our DFT code, 2 runs (120 to 144 atoms): 215 to 506 s each on 16 vCPUs (Intel Xeon)."]}